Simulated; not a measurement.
{"step": "CCCC* → CCC* + C*", "face": "PtSi(011)", "method": "r²SCAN+rVV10 single points in two plane-wave PAW programs, our DFT code and VASP 6.6.1 (at 600 eV, mostly on its GW or hard potentials, with real-space projectors and from a rough start in RPBE), on a saddle and the minima on its two sides, as rev-vdW-DF2 made them from a learned potential's path. They share the slab of 96 atoms, the k-mesh and the smearing. Both values are without spin, so that they can be compared. rev-vdW-DF2 found no moment at the saddle, though r²SCAN may have a lower, magnetic state. The minima needn't be the lowest states of the reactants and products, and a star marks what is adsorbed. This tests the programs, and says nothing of the functional's own error.", "bonded": {"before": "C to 1 Si (×2)", "top": "C to 1 Pt and 2 Si; C to 1 Pt and 1 Si; C to 1 Si", "after": "C to 2 Pt and 2 Si; C to 1 Pt and 1 Si; C to 1 Si"}, "top_above_the_minimum_before_it_eV": {"our DFT code": 3.149, "VASP": 3.145, "difference": "0.004 eV, 0.1% of their mean size"}, "top_above_the_minimum_after_it_eV": {"our DFT code": 0.691, "VASP": 0.682, "difference": "0.009 eV, 1.3% of their mean size"}, "run_times": ["r²SCAN+rVV10 single point on a slab in our DFT code, with a search for lower electronic states, 3 runs (100 atoms): 282 to 400 s each on 16 vCPUs (Intel Xeon)."]}